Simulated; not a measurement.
{"formula": "Zr5SbAs2", "space_group": "I4/mcm", "property": "orbital make-up of the electronic states", "method": {"name": "r²SCAN, with Löwdin's projections of the states", "program": "our DFT code", "known_error": "In our tests on 61 crystals, our DFT code and VASP agreed within 0.05 eV on a centre and 1 point on a share nine times in ten, but another choice of orbitals often changes a share by 10 to 60% of itself, and typically moves a centre by 0.1 eV, or by 0.3 for an early metal's d and 0.7 for a metal's p."}, "notes": ["Our DFT code projects the states on free atoms' orbitals, made orthogonal by Löwdin's method, and our own script averages over energy, so counts and shares are approximate.", "A shell's centre is the mean energy of the middle 80% of its filled states, over all its element's atoms, and its marks are the means around their 10% and 90% points. Its count includes its share of the bonds, so a formally empty shell has one too.", "Energies are from the Fermi level, and states are counted down to −17 eV. A shell may have gaps between its marks, so its centre is a mean and needn't be a level. Weight in a distant band can pull a mark far out, and the centre too.", "Densities of states are of both spins, and are converged to about 5%, except beside narrow peaks and in dips. Those at the Fermi level are averaged over about 0.1 eV, so beside a steep edge they take in its tail.", "The rest of the states lies in shells that aren't named, such as most elements' outer s, or in no orbital, as between the atoms. Most metals' empty p shells aren't projected on, so their neighbours' counts and shares take in part of that weight.", "These states are calculated without spin–orbit coupling, which would split Sb 5p."], "structure": {"cell": {"a": 7.149, "c": 12.776}, "sites": [["Zr", "4c", 0, 0, 0], ["Zr", "16l", 0.1561, 0.6561, 0.146], ["Sb", "4a", 0, 0, 0.25], ["As", "8h", 0.3548, 0.8548, 0]], "relaxed_in": "r²SCAN", "starting_structure": "a guess, made by putting other elements into another crystal's structure, and relaxing or resizing it with learned potentials"}, "values": {"filled_shells": {"Zr 4d": {"electrons_per_atom": 3.2, "centre_eV": -1.91, "lower_mark_eV": -6.0, "upper_mark_eV": -0.4}, "Sb 5s": {"electrons_per_atom": 1.4, "centre_eV": -10.29, "lower_mark_eV": -10.4, "upper_mark_eV": -9.1}, "Sb 5p": {"electrons_per_atom": 3.6, "centre_eV": -3.62, "lower_mark_eV": -5.1, "upper_mark_eV": -2.6}, "As 4s": {"electrons_per_atom": 1.5, "centre_eV": -11.87, "lower_mark_eV": -12.7, "upper_mark_eV": -9.6}, "As 4p": {"electrons_per_atom": 3.6, "centre_eV": -4.05, "lower_mark_eV": -5.6, "upper_mark_eV": -2.1}}, "states_at_the_fermi_level_per_eV_per_atom": 0.44, "mean_states_per_eV_per_atom_in_ranges_from_the_fermi_level": {"−1.5 to 0 eV": 0.89, "−0.3 to 0 eV": 0.6, "0 to 0.3 eV": 0.44, "0 to 1.5 eV": 0.48}, "shares_at_the_fermi_level_percent": {"Zr 4d": 87, "As 4p": 4, "Sb 5p": 1, "the rest": 7}, "states_at_the_fermi_level_per_eV_per_atom_of_its_element": {"Zr 4d": 0.62, "Sb 5s": 0.007, "Sb 5p": 0.051, "As 4s": 0.007, "As 4p": 0.064}}, "ground_state": {"method": "r²SCAN", "program": "our DFT code", "energy_above_hull_meV_per_atom": 0, "magnetic_order": "none"}, "notes_on_the_results": {"notes": ["Within 1.5 eV of the Fermi level the density of states, per eV and atom and averaged over about 0.1 eV, is highest (1.67) at −0.90 eV. It stays above half of that from −1.13 to −0.38 eV. Within 1.5 eV of the Fermi level it is lowest (0.30) at +0.40 eV."]}, "run_times": {"this_property": ["Our DFT code, r²SCAN single point with density of states (16 atoms, 6×6×6 k-mesh, 11×11×11 k-mesh for the density of states): 27 s on 16 vCPUs (AMD EPYC)."]}}